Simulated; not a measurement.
{"material": "F-43m GaSb(110) on R-3c LaAlO₃(11-20)", "family": "junctions of semiconductors and insulators", "design": {"substrate": "LaAlO3", "film": "GaSb", "fit": 1}, "method": "One abrupt interface between two stoichiometric slabs in vacuum, at 0 K, with the film strained to the substrate. Indices are on the axes of each space group's standard setting. Each crystal was relaxed beforehand in r²SCAN+rVV10 in VASP. The learned potential PET-MAD ranked its faces and endings, and with D3 chose the arrangement, and but for magnetic metals and some other magnets set the film's thinning and inner displacements and each slab's far face, which DFT holds as they are. r²SCAN+rVV10 in our DFT code (PAW, 480 eV, dipole correction) relaxed up to 6 Å on each side of the interface, and the same atoms of each slab alone, for up to three pairs of endings. The values are those of the pair with the highest work of separation less the cost of its two cuts, which is the potential's less what the bare slabs gain in DFT. Band edges are those of the unstrained bulk crystals in HSE06, plus any spin–orbit shift from r²SCAN in VASP, lined up by the atoms' potentials in each slab's middle, and followed to the interface along any field there.", "check_against_measurements": {"summary": "The valence offsets were compared with published measurements on 103 pairs, whatever face was measured, and the conduction offsets on 40, many of them derived from measured gaps. They were 0.91 and 0.93 eV off (root mean square). Half of the valence offsets were within 0.38 eV, but 19 missed by over 1 eV, and the worst by 3.9 eV. Sorted afterwards, those with a face that is said to be made neutral by a partly filled plane, or with a warning of a field, did no better than predicting no change, and those with a gap of over 6 eV were about 1.2 eV off. The work and the dipole are unchecked. About a fifth of the library was added after this comparison: most of its magnets, ordered alloys and semimetals, every crystal of over 24 atoms, and those with Pr, Nd or a noble gas.", "properties": {"valence offset": {"bar": "missed, with a mean error in a change of 0.92 eV, against a bar of 0.35 and 1.76 for predicting no change", "least_change_taken_as_resolved": "0.95 eV"}, "conduction offset": {"bar": "missed, with a mean error in a change of 0.70 eV, against a bar of 0.35 and 1.42 for predicting no change", "least_change_taken_as_resolved": "0.95 eV"}}}, "known_limit": "Our DFT code often warns that a k-mesh, which is shifted off Γ, lacks the crystal's symmetry. For 107 bulk crystals with that warning, the HSE06 gaps were within 0.1 eV of VASP's. Its effect on the slabs is untested.", "warnings": ["Nothing tests how far the two crystals would react in time, or whether this interface could be grown. Other faces, endings or oxygen contents can give very different values."], "caution": "Some of these results are doubtful; see the notes after them.", "substrate": {"formula": "LaAlO3", "space_group": "R-3c", "lattice_lengths_A": [5.35, 5.35, 13.066], "face": "(11-20)", "cells_in_the_ending": 1, "outer_planes_before_relaxing": "O₂, La₂Al₂O at 1.2 Å, O at 1.4 Å, O₄ at 2.6 Å (the cut goes through a plane of O₄, and leaves it partly filled, with O₂)", "on_the_relaxed_bare_face": "each element's outermost atom lies at a depth of 0.0 Å for O, 0.9 Å for La and 1.1 Å for Al", "hse06_gap_eV": 5.24, "r2scan_rvv10_gap_without_spin_orbit_coupling_eV": 4.34, "spin_orbit_coupling_included": true, "bare_ionisation_energy_eV": 7.54, "bare_electron_affinity_eV": 2.3}, "film": {"formula": "GaSb", "space_group": "F-43m", "lattice_lengths_A": [6.11, 6.11, 6.11], "face": "(110)", "cells_in_the_ending": 1, "outer_planes_before_relaxing": "GaSb, GaSb at 2.2 Å", "on_the_relaxed_bare_face": "each element's outermost atom lies at a depth of 0.0 Å for Sb and 0.8 Å for Ga", "note": "The lattice lengths are the unstrained crystal's, and the bare levels the strained film's.", "hse06_gap_eV": 0.61, "r2scan_rvv10_gap_without_spin_orbit_coupling_eV": 0.49, "spin_orbit_coupling_included": true, "bare_ionisation_energy_eV": 4.59, "bare_electron_affinity_eV": 3.98}, "fit": "3 cells of GaSb(110) on 2 of LaAlO₃(11-20), with [1-1-2] along [2-201], in 80.7 Å² and 206 atoms; the film is strained by +1.1% and +0.8% in the plane and −0.4% along its normal", "values": {"valence_offset_eV": 3.86, "conduction_offset_eV": -0.77, "work_of_separation_J_per_m2": 0.73, "shortest_distance_across_A": 1.94, "interface_dipole_eV": 0.91, "alignment": "straddling (type I), with the lower conduction edge in GaSb and the higher valence edge in GaSb"}, "standard_errors": {}, "definitions": {"valence_offset_eV": "The film's valence edge less the substrate's.", "conduction_offset_eV": "The film's conduction edge less the substrate's.", "work_of_separation_J_per_m2": "The energy to part the interface into two relaxed slabs, with the film still strained.", "shortest_distance_across_A": "The shortest distance between an atom of the substrate and one of the film.", "interface_dipole_eV": "How far joining raises the film's levels against the substrate's, from where a common vacuum level puts them."}, "search": ["the learned potential PET-MAD, with D3's dispersion, relaxed 32 placings of 3 pairs of endings, and has a work of separation of 0.80 J/m² for this one", "LaAlO₃ ends, before relaxing and in one cell of its face, in O₂, La₂Al₂O at 1.2 Å, O at 1.4 Å, O₄ at 2.6 Å (the cut goes through a plane of O₄, and leaves it partly filled, with O₂)", "GaSb ends, before relaxing and in one cell of its face, in GaSb, GaSb at 2.2 Å"], "other_endings": ["in the same DFT with LaAlO₃ ending in O₂, La₂Al₂O at 1.4 Å, O at 1.6 Å, O₄ at 2.8 Å (the cut goes through a plane of O₄, and leaves it partly filled, with O₂), which ranks 0.08 J/m² behind: valence offset +3.89 eV, conduction offset −0.74 eV, dipole +0.84 eV and work of separation 0.76 J/m², with a bare ionisation energy of 7.64 eV for LaAlO₃ and Ga–O nearest across (its joined cell's furthest atom, of Ga, moved 0.73 Å)", "in the same DFT with LaAlO₃ ending in O₂, La₂Al₂O at 1.4 Å, O at 1.6 Å, O₄ at 2.8 Å (the cut goes through a plane of O₄, and leaves it partly filled, with O₂), which ranks 0.32 J/m² behind: valence offset +3.73 eV, conduction offset −0.90 eV, dipole +0.88 eV and work of separation 0.57 J/m², with a bare ionisation energy of 7.44 eV for LaAlO₃ and Ga–O nearest across (its joined cell's furthest atom, of Sb, moved 0.57 Å)"], "bonding": "shortest distance across 1.94 Å (Ga–O, the film's atom first); contacts within 1.17 times their covalent radii and 0.7 Å of both atoms' shortest: Ga–O 3.7 per nm² at 1.94–1.98 Å, Sb–Al 1.2 per nm² at 3.03 Å, Sb–La 5.0 per nm² at 3.18–3.60 Å", "structure": {"cell_A": [[-0.02, 7.558, 0.0], [-10.679, 0.0, 0.0], [0.0, 0.0, 56.0]], "symbols": "O O O La La Al Al O O O O O O La La Al Al O O O O O O La La Al Al O O O O O O La La Al Al O O O O O O La La Al Al O O O O O O La La Al Al O O O O O O La La Al Al O O O O O O La La Al Al O O O O O O La La Al Al O O O O O O La La Al Al O O O O O O La La Al Al O O O O O O La La Al Al O O O O O O La La Al Al O O O O O O La La Al Al O O O Ga Sb Ga Sb Ga Sb Ga Sb Ga Sb Ga Sb Ga Sb Ga Sb Ga Sb Ga Sb Ga Sb Ga Sb Ga Sb Ga Sb Ga Sb Ga Sb Ga Sb Ga Sb Ga Sb Ga Sb Ga Sb Ga Sb Ga Sb Ga Sb Ga Sb Ga Sb Ga Sb Ga Sb Ga Sb Ga Sb Ga Sb Ga Sb Ga Sb", "substrate_atoms": 140, "positions_from_the_learned_potential_A": [[-3.68, 3.76, 7.16], [-1.68, 0.02, 7.17], [-10.69, 5.67, 8.07], [-2.69, 5.67, 8.09], [-2.68, 1.89, 8.13], [-0.23, 7.54, 8.26], [-10.48, 3.8, 8.26], [-10.68, 1.89, 8.19], [-1.45, 3.82, 9.27], [-3.92, 7.51, 9.27], [-1.21, 7.5, 9.77], [-4.16, 3.83, 9.76], [-2.67, 1.89, 10.75], [-10.68, 1.89, 10.86], [-10.69, 5.67, 10.88], [-2.68, 3.77, 10.85], [-2.67, 0.01, 10.85], [-2.69, 5.67, 10.94], [-4.12, 0.08, 12.07], [-1.23, 3.7, 12.07], [-3.88, 3.69, 12.33], [-1.47, 0.09, 12.33], [-0.02, 5.67, 13.38], [-2.68, 5.67, 13.53], [-2.67, 1.89, 13.53], [-0.02, 7.56, 13.53], [-0.01, 3.78, 13.53], [-0.01, 1.89, 13.68], [-1.42, 3.89, 14.79], [-3.95, 7.45, 14.79], [-1.28, 7.45, 14.94], [-4.09, 3.89, 14.94], [-2.67, 1.89, 16.05], [-0.01, 1.89, 16.2], [-0.02, 5.67, 16.2], [-2.68, 3.78, 16.2], [-2.69, 7.56, 16.2], [-2.68, 5.67, 16.36], [-4.08, 0.11, 17.47], [-1.27, 3.67, 17.47], [-3.94, 3.67, 17.62], [-1.41, 0.11, 17.62], [-0.02, 5.67, 18.73], [-2.68, 5.67, 18.88], [-2.67, 1.89, 18.88], [-0.02, 7.56, 18.88], [-0.01, 3.78, 18.88], [-0.01, 1.89, 19.03], [-1.45, 3.86, 20.1], [-3.91, 7.48, 20.07], [-1.25, 7.49, 20.33], [-4.12, 3.84, 20.33], [-2.66, 1.89, 21.48], [-10.68, 1.88, 21.53], [-0.03, 5.66, 21.55], [-2.67, 3.8, 21.53], [-2.71, 7.54, 21.51], [-2.69, 5.67, 21.6], [-4.19, 0.08, 22.61], [-1.2, 3.74, 22.68], [-3.89, 3.77, 23.06], [-1.48, 7.54, 23.05], [-0.08, 5.64, 24.22], [-2.69, 5.69, 24.25], [-2.71, 1.84, 24.12], [-5.18, 0.05, 24.2], [-0.16, 3.72, 24.19], [-5.34, 1.96, 24.2], [-1.69, 3.61, 25.26], [-3.62, 0.06, 25.14], [-9.02, 3.76, 7.16], [-7.02, 0.02, 7.17], [-5.35, 5.67, 8.07], [-8.03, 5.67, 8.09], [-8.02, 1.89, 8.13], [-5.57, 7.54, 8.26], [-5.14, 3.8, 8.26], [-5.34, 1.89, 8.19], [-6.79, 3.82, 9.27], [-9.26, 7.51, 9.27], [-6.55, 7.5, 9.77], [-9.5, 3.83, 9.76], [-8.01, 1.89, 10.75], [-5.34, 1.89, 10.86], [-5.35, 5.67, 10.88], [-8.02, 3.77, 10.85], [-8.01, 0.01, 10.85], [-8.03, 5.67, 10.94], [-9.46, 0.08, 12.07], [-6.57, 3.7, 12.07], [-9.22, 3.69, 12.33], [-6.81, 0.09, 12.33], [-5.35, 5.67, 13.38], [-8.02, 5.67, 13.53], [-8.01, 1.89, 13.53], [-5.36, 7.56, 13.53], [-5.35, 3.78, 13.53], [-5.34, 1.89, 13.68], [-6.76, 3.89, 14.79], [-9.29, 7.45, 14.79], [-6.62, 7.45, 14.94], [-9.43, 3.89, 14.94], [-8.01, 1.89, 16.05], [-5.34, 1.89, 16.2], [-5.35, 5.67, 16.2], [-8.02, 3.78, 16.2], [-8.03, 7.56, 16.2], [-8.02, 5.67, 16.36], [-9.42, 0.11, 17.47], [-6.61, 3.67, 17.47], [-9.28, 3.67, 17.62], [-6.75, 0.11, 17.62], [-5.35, 5.67, 18.73], [-8.02, 5.67, 18.88], [-8.01, 1.89, 18.88], [-5.36, 7.56, 18.88], [-5.35, 3.78, 18.88], [-5.34, 1.89, 19.03], [-6.79, 3.85, 20.14], [-9.25, 7.48, 20.11], [-6.59, 7.49, 20.36], [-9.46, 3.85, 20.37], [-8.02, 1.89, 21.54], [-5.37, 1.92, 21.53], [-5.35, 5.68, 21.55], [-8.02, 3.8, 21.59], [-8.03, 7.54, 21.58], [-8.02, 5.66, 21.7], [-9.47, 7.55, 22.72], [-6.63, 3.76, 22.81], [-9.21, 3.74, 23.22], [-6.85, 0.05, 23.2], [-5.28, 5.71, 24.08], [-8.0, 5.67, 24.33], [-7.95, 1.9, 24.33], [-10.59, 7.54, 24.11], [-5.42, 3.82, 24.13], [-0.04, 1.82, 24.18], [-6.51, 4.02, 25.58], [-9.28, 7.49, 25.37], [-1.77, 3.14, 48.07], [-9.93, 2.92, 48.84], [-9.16, 4.01, 46.52], [-10.06, 6.52, 46.41], [-9.13, 0.26, 44.27], [-10.02, 2.78, 44.3], [-9.15, 4.03, 42.13], [-6.49, 4.02, 42.13], [-9.14, 0.25, 39.98], [-10.04, 2.76, 39.98], [-9.15, 4.03, 37.83], [-6.49, 4.02, 37.83], [-9.14, 0.25, 35.67], [-10.04, 2.76, 35.67], [-9.15, 4.03, 33.52], [-6.49, 4.02, 33.52], [-9.14, 0.26, 31.34], [-10.08, 2.76, 31.4], [-9.12, 4.1, 29.34], [-6.52, 3.84, 29.35], [-9.04, 0.43, 27.21], [-9.7, 3.05, 27.05], [-5.33, 5.66, 48.07], [-2.81, 5.44, 48.84], [-2.05, 6.53, 46.52], [-2.93, 1.49, 46.41], [-2.02, 2.78, 44.27], [-2.91, 5.3, 44.3], [-2.04, 6.55, 42.13], [-10.05, 6.54, 42.13], [-2.03, 2.77, 39.98], [-2.93, 5.28, 39.98], [-2.04, 6.55, 37.83], [-10.05, 6.54, 37.83], [-2.03, 2.77, 35.67], [-2.93, 5.28, 35.67], [-2.04, 6.55, 33.52], [-10.05, 6.54, 33.52], [-2.07, 2.75, 31.31], [-2.93, 5.27, 31.44], [-2.12, 6.67, 29.37], [-10.13, 6.57, 29.21], [-1.61, 3.39, 27.19], [-3.19, 5.4, 27.41], [-8.88, 0.62, 48.07], [-6.36, 0.4, 48.84], [-5.6, 1.49, 46.52], [-6.49, 4.0, 46.41], [-5.58, 5.3, 44.27], [-6.46, 0.26, 44.3], [-5.58, 1.51, 42.13], [-2.92, 1.5, 42.13], [-5.59, 5.29, 39.98], [-6.48, 0.24, 39.98], [-5.58, 1.51, 37.83], [-2.92, 1.5, 37.83], [-5.59, 5.29, 35.67], [-6.48, 0.24, 35.67], [-5.58, 1.51, 33.52], [-2.92, 1.5, 33.52], [-5.58, 5.26, 31.37], [-6.45, 0.21, 31.34], [-5.51, 1.36, 29.12], [-2.84, 1.61, 29.04], [-5.83, 4.98, 27.13], [-6.43, 0.07, 26.95]], "relaxed_positions_A": [[-3.68, 3.76, 7.16], [-1.68, 0.02, 7.17], [-10.69, 5.67, 8.07], [-2.69, 5.67, 8.09], [-2.68, 1.89, 8.13], [-0.23, 7.54, 8.26], [-10.48, 3.8, 8.26], [-10.68, 1.89, 8.19], [-1.45, 3.82, 9.27], [-3.92, 7.51, 9.27], [-1.21, 7.5, 9.77], [-4.16, 3.83, 9.76], [-2.67, 1.89, 10.75], [-10.68, 1.89, 10.86], [-10.69, 5.67, 10.88], [-2.68, 3.77, 10.85], [-2.67, 0.01, 10.85], [-2.69, 5.67, 10.94], [-4.12, 0.08, 12.07], [-1.23, 3.7, 12.07], [-3.88, 3.69, 12.33], [-1.47, 0.09, 12.33], [-0.02, 5.67, 13.38], [-2.68, 5.67, 13.53], [-2.67, 1.89, 13.53], [-0.02, 7.56, 13.53], [-0.01, 3.78, 13.53], [-0.01, 1.89, 13.68], [-1.42, 3.89, 14.79], [-3.95, 7.45, 14.79], [-1.28, 7.45, 14.94], [-4.09, 3.89, 14.94], [-2.67, 1.89, 16.05], [-0.01, 1.89, 16.2], [-0.02, 5.67, 16.2], [-2.68, 3.78, 16.2], [-2.69, 7.56, 16.2], [-2.68, 5.67, 16.36], [-4.08, 0.11, 17.47], [-1.27, 3.67, 17.47], [-3.94, 3.67, 17.62], [-1.41, 0.11, 17.62], [-0.02, 5.67, 18.73], [-2.68, 5.67, 18.88], [-2.67, 1.89, 18.88], [-0.02, 7.56, 18.88], [-0.01, 3.78, 18.88], [-0.01, 1.89, 19.03], [-1.46, 3.86, 20.08], [-3.9, 7.48, 20.06], [-1.24, 7.49, 20.33], [-4.12, 3.85, 20.33], [-2.66, 1.89, 21.48], [-10.68, 1.88, 21.55], [-0.03, 5.66, 21.57], [-2.67, 3.8, 21.54], [-2.71, 7.54, 21.52], [-2.7, 5.67, 21.6], [-4.2, 0.08, 22.62], [-1.18, 3.75, 22.68], [-3.89, 3.77, 23.07], [-1.48, 7.54, 23.06], [-0.07, 5.65, 24.21], [-2.68, 5.69, 24.27], [-2.71, 1.84, 24.16], [-5.19, 0.05, 24.21], [-0.15, 3.71, 24.2], [-5.34, 1.96, 24.21], [-1.67, 3.62, 25.26], [-3.63, 0.06, 25.14], [-9.02, 3.76, 7.16], [-7.02, 0.02, 7.17], [-5.35, 5.67, 8.07], [-8.03, 5.67, 8.09], [-8.02, 1.89, 8.13], [-5.57, 7.54, 8.26], [-5.14, 3.8, 8.26], [-5.34, 1.89, 8.19], [-6.79, 3.82, 9.27], [-9.26, 7.51, 9.27], [-6.55, 7.5, 9.77], [-9.5, 3.83, 9.76], [-8.01, 1.89, 10.75], [-5.34, 1.89, 10.86], [-5.35, 5.67, 10.88], [-8.02, 3.77, 10.85], [-8.01, 0.01, 10.85], [-8.03, 5.67, 10.94], [-9.46, 0.08, 12.07], [-6.57, 3.7, 12.07], [-9.22, 3.69, 12.33], [-6.81, 0.09, 12.33], [-5.35, 5.67, 13.38], [-8.02, 5.67, 13.53], [-8.01, 1.89, 13.53], [-5.36, 7.56, 13.53], [-5.35, 3.78, 13.53], [-5.34, 1.89, 13.68], [-6.76, 3.89, 14.79], [-9.29, 7.45, 14.79], [-6.62, 7.45, 14.94], [-9.43, 3.89, 14.94], [-8.01, 1.89, 16.05], [-5.34, 1.89, 16.2], [-5.35, 5.67, 16.2], [-8.02, 3.78, 16.2], [-8.03, 7.56, 16.2], [-8.02, 5.67, 16.36], [-9.42, 0.11, 17.47], [-6.61, 3.67, 17.47], [-9.28, 3.67, 17.62], [-6.75, 0.11, 17.62], [-5.35, 5.67, 18.73], [-8.02, 5.67, 18.88], [-8.01, 1.89, 18.88], [-5.36, 7.56, 18.88], [-5.35, 3.78, 18.88], [-5.34, 1.89, 19.03], [-6.8, 3.86, 20.12], [-9.23, 7.47, 20.1], [-6.58, 7.49, 20.36], [-9.47, 3.86, 20.37], [-8.02, 1.89, 21.51], [-5.37, 1.91, 21.54], [-5.35, 5.68, 21.56], [-8.02, 3.8, 21.6], [-8.03, 7.54, 21.59], [-8.02, 5.67, 21.7], [-9.48, 7.56, 22.71], [-6.62, 3.75, 22.79], [-9.2, 3.74, 23.21], [-6.85, 0.06, 23.19], [-5.3, 5.7, 24.08], [-8.0, 5.67, 24.35], [-7.94, 1.91, 24.39], [-10.58, 7.54, 24.11], [-5.43, 3.82, 24.13], [-0.04, 1.82, 24.18], [-6.56, 3.99, 25.55], [-9.27, 7.5, 25.36], [-1.76, 3.13, 48.07], [-9.92, 2.91, 48.83], [-9.16, 3.99, 46.52], [-10.06, 6.51, 46.4], [-9.13, 0.25, 44.26], [-10.02, 2.76, 44.3], [-9.15, 4.01, 42.12], [-6.48, 4.0, 42.12], [-9.14, 0.24, 39.97], [-10.04, 2.74, 39.97], [-9.15, 4.01, 37.82], [-6.48, 4.0, 37.82], [-9.14, 0.24, 35.67], [-10.04, 2.74, 35.67], [-9.15, 4.01, 33.51], [-6.48, 4.0, 33.51], [-9.14, 0.25, 31.34], [-10.09, 2.74, 31.4], [-9.11, 4.09, 29.38], [-6.52, 3.81, 29.36], [-9.05, 0.41, 27.23], [-9.71, 3.04, 27.08], [-5.33, 5.65, 48.07], [-2.81, 5.43, 48.83], [-2.05, 6.51, 46.52], [-2.92, 1.47, 46.4], [-2.01, 2.76, 44.26], [-2.91, 5.28, 44.3], [-2.04, 6.53, 42.12], [-10.05, 6.52, 42.12], [-2.03, 2.75, 39.97], [-2.93, 5.26, 39.97], [-2.04, 6.53, 37.82], [-10.05, 6.52, 37.82], [-2.03, 2.75, 35.67], [-2.93, 5.26, 35.67], [-2.04, 6.53, 33.51], [-10.05, 6.52, 33.51], [-2.08, 2.73, 31.31], [-2.93, 5.25, 31.44], [-2.14, 6.65, 29.4], [-10.14, 6.55, 29.21], [-1.62, 3.37, 27.23], [-3.2, 5.39, 27.39], [-8.88, 0.61, 48.07], [-6.36, 0.39, 48.83], [-5.59, 1.47, 46.52], [-6.49, 3.99, 46.4], [-5.58, 5.28, 44.26], [-6.46, 0.24, 44.3], [-5.58, 1.49, 42.12], [-2.92, 1.49, 42.12], [-5.59, 5.27, 39.97], [-6.47, 0.23, 39.97], [-5.58, 1.49, 37.82], [-2.92, 1.49, 37.82], [-5.59, 5.27, 35.67], [-6.47, 0.23, 35.67], [-5.58, 1.49, 33.51], [-2.92, 1.49, 33.51], [-5.56, 5.24, 31.38], [-6.45, 0.18, 31.34], [-5.49, 1.34, 29.14], [-2.84, 1.58, 29.02], [-5.86, 4.94, 27.13], [-6.44, 0.03, 26.98]], "largest_force_eV_per_A": 0.033}, "notes_on_the_results": {"warnings": ["LaAlO₃'s bare levels, and so the dipole, are those of its partly filled plane, and may be far from a real surface's. So may the line-up, where the crystals hardly bond."]}, "run_times": ["structure search with the learned potential PET-MAD and D3 (206 atoms): 703 s on 16 vCPUs (AMD EPYC).", "r²SCAN+rVV10 potentials and edges of a bulk crystal in our DFT code, 2 runs (2 to 10 atoms): 4 to 9 s each on 16 vCPUs (AMD EPYC, Intel Xeon).", "HSE06 band edges of a bulk crystal in our DFT code, 2 runs (2 to 10 atoms): 6 to 8 s each on 16 vCPUs (AMD EPYC).", "r²SCAN+rVV10 relaxation of a slab in our DFT code, 7 runs (66 to 206 atoms): 52 to 689 s each on 16 vCPUs (AMD EPYC, Intel Xeon).", "r²SCAN+rVV10 single point of a slab in our DFT code, 7 runs (66 to 206 atoms): 39 to 357 s each on 16 vCPUs (AMD EPYC)."]}